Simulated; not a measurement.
{"series": "Thermal ALD on RuAl(110) from Ru(tmm)(CO)3", "what_changes": "the co-reactant", "about": "These values are gathered from the members' own records, and the series may have further members that aren't given here. A pair of members is compared in the methods that have both. The methods disagree on it if two put it in opposite orders, each by more than any stated margin, and it's otherwise too close to tell if one is within that margin. Signs are counted likewise. A percentage is null where the mean size is within the margin. Agreement between methods doesn't show that they're right.", "quantities": [{"quantity": "the lowest temperature at which the film grows, limited or not, in K", "methods_and_checks": ["Our own mean-field simulations of thermal ALD on one face of the film, every 25 °C from 50 to 650 °C, with rate constants from plane-wave DFT: rev-vdW-DF2's structures and vibrations, and each functional's single points. Doses are 10 Pa of the precursor for 2 s and 100 Pa of each co-reactant for 10 s. optB88-vdW is close kin to rev-vdW-DF2, and RPBE has no dispersion, which can give a molecule a false barrier to landing. The model has only the film's own surface and buries free carbon only where a quantity says so, so it can miss the decomposition that ends a real window. It assumes that by-products never return, so that an uphill cycle can run, that a dose of Si or B limits itself, and that just one layer of a compound film can react in a cycle, and mixes freely. It also assumes that H and a co-reactant's own species don't crowd the precursor's, though in DFT's layers they do. Many windows rest on that, so a note gives rev-vdW-DF2's value with shared crowding where it differs. Each cycle has its own list of steps, whose choice can change a carbon-bearing precursor's growth hundreds of times, and decide whether there is any. A full layer can jam, since a step's products need their whole size in it, which can give a false lack of growth. Growth can be very sensitive to those sizes: making one residue 7% smaller cut one cycle's a hundredfold, and giving fragments that differ only in H their own sizes, in place of one, moved some onsets by over 200 K, in several functionals alike. Growth counts as the film's where it's near its composition, the precursor doesn't go on depositing with its residues, and no one foreign solid stays favoured, with over one atom a nm² of its foreign elements on the face, through all the doses (in unlimited growth, the precursor's) of the last cycle, or of most of the last ones where they swing. One usually is after some dose, so a real film may be impure. Growth doesn't count as self-limited where a longer dose of the precursor, or of a co-reactant with Al or Zn, was found to raise the deposit steeply, to several layers. All four functionals put every checked deposition from a halide, a carbonyl or RuO4 too far uphill, by about half of its enthalpy's mean size, so a lack of growth, or etching, may be false even where they agree. This model missed our pass mark against published processes (70% of each outcome right, and temperatures within 50 K, better than guessing their median and 75% in order). So did an earlier version, whose cases guided its changes. It ran at its own doses, on flat faces, and is fitted to no case, but wasn't built blind to any. Growth counted, self-limited or not, at any temperature that the paper tried, unless one foreign solid stayed favoured. The figures are rev-vdW-DF2's. Its new cases are too few for a pass. Of 6 processes that grew the metal, it grew it in 3, but all of those are just old cases with one more dose. In 6 that grew an oxide or a nitride, it grew no metal, but nothing else either. For 7 precursors, its temperatures of decomposition were a mean 219 K from the published ones (42% of the absolute temperature; +162 K with its sign), or 120 K (23%; +40 K) if their carbon can become graphite, against 85 K for guessing their median. Many of the published ones are only upper bounds, and one is disputed. On the old cases, which are no test of the changes, it grew the metal in 19 of the 24 that did (RPBE in 4, and rev-vdW-DF2 in 2 if every adsorbate crowds every other), and wrongly in 3 of the 11 that didn't. It was off by 78 K (16%; +58 K) in 18 lowest reported temperatures of growth, against 47 K for guessing, and by 267 K (50%; +255 K) in 8 of decomposition, or 126 K (24%; +37 K) with graphite, against 86 K. Temperatures outside 50 to 650 °C count as those ends, and without graphite 9 of the 15 precursors didn't decompose below 650 °C. Most of the processes that grew the metal burn the ligands of Ru, Rh or Ir, and none confirms the model's growth from a chloride, or of a silicide or an aluminide. The model also missed our pass mark on published processes for Co, Cu, Ni, Pt, W and four nitrides, with no silicide or aluminide among them. They were listed beforehand, but the model was then changed after runs on closely related cycles, and a few weren't calculated. In rev-vdW-DF2 it grew the metal in 13 of 15 that did (7 if every adsorbate crowds every other, and 4 in RPBE), though two of those were only a Cu precursor's own decomposition. The count stayed at 13 until more of nitrogen's steps were added, which made it 14, but that came after these results had been seen, so the gain is no test. It grew the metal in just 2 of 12 more that had been set aside as poorer tests. It grew a conducting nitride in 2 of 10 that did, and only from 450 °C. Of 28 that gave an oxide, another nitride or nothing, it wrongly grew the conductor in 11 (4 with that crowding), and nothing in 14. With O₂ or O₃ as the only co-reactant, all 12 processes of Co, Cu, Ni and W really gave oxides, but it gave the metal in 7. It was off by a mean 122 K (23% of the absolute temperature; +89 K with its sign) in 11 lowest reported temperatures of growth, most of all on the nitrides, against 79 K for guessing their median. In 11 temperatures of decomposition, many only bounds and none on Cu or Ni, it was off by 264 K (51%; +264 K), or 135 K (26%; +84 K) with graphite, against 66 K. Those figures count as 650 °C the 2 that didn't grow below that, and the 7 that didn't decompose (1 with graphite)."], "members": [{"member": "Al(C2H5)3", "note": "None up to 923 K in rev-vdW-DF2, r²SCAN+rVV10, optB88-vdW and RPBE. The precursor's carbon has no sink in the model's main runs, so any that stays shuts the face, and limits the growth by assumption. A lack of deposition by the precursor alone, or a window's upper end, is therefore no sign that it's stable. In the other limit, if its carbon can also become graphite with no barrier, which may be too easy, the precursor alone first goes on depositing at 150 °C in rev-vdW-DF2. Only bare C atoms and chains become graphite, so any other fragments can jam the face, and delay that by over 100 K."}, {"member": "Al(CH3)2Cl and then H2", "note": "None up to 923 K in RPBE. With shared crowding, none. The cycles already deposit from 398 K in RPBE (solid C), and only the favouring of that solid keeps this from counting. How much of it would form wasn't calculated. At 400 °C rev-vdW-DF2 favours solid C after Ru(tmm)(CO)3, by 1.08 eV an atom; and C after Al(CH3)2Cl, by 2.28 eV an atom. The model keeps such atoms on top, for another dose to remove, so a real film may be less pure, or that solid. The precursor's carbon has no sink in the model's main runs, so any that stays shuts the face, and limits the growth by assumption. A lack of deposition by the precursor alone, or a window's upper end, is therefore no sign that it's stable. In the other limit, if its carbon can also become graphite with no barrier, which may be too easy, the precursor alone first goes on depositing at 150 °C in rev-vdW-DF2. Only bare C atoms and chains become graphite, so any other fragments can jam the face, and delay that by over 100 K. In rev-vdW-DF2 at 250 and 300 to 350 °C a dose converts or removes nearly all of the main solid in the one layer within reach, so with a deeper reach it might go on.", "rev-vdW-DF2": 648.0, "r²SCAN+rVV10": 623.0, "optB88-vdW": 623.0}, {"member": "Al(CH3)3", "note": "None up to 923 K in rev-vdW-DF2, r²SCAN+rVV10, optB88-vdW and RPBE. The precursor's carbon has no sink in the model's main runs, so any that stays shuts the face, and limits the growth by assumption. A lack of deposition by the precursor alone, or a window's upper end, is therefore no sign that it's stable. In the other limit, if its carbon can also become graphite with no barrier, which may be too easy, the precursor alone first goes on depositing at 150 °C in rev-vdW-DF2. Only bare C atoms and chains become graphite, so any other fragments can jam the face, and delay that by over 100 K."}, {"member": "Al(CH3)3 and then H2", "note": "None up to 923 K in RPBE. With shared crowding, none. The cycles already deposit from 498 K in optB88-vdW (solid C) and 423 K in RPBE (solid C), and only the favouring of that solid keeps this from counting. How much of it would form wasn't calculated. At 400 °C rev-vdW-DF2 favours solid C after Ru(tmm)(CO)3, by 1.08 eV an atom; and C after Al(CH3)3, by 2.20 eV an atom. The model keeps such atoms on top, for another dose to remove, so a real film may be less pure, or that solid. The precursor's carbon has no sink in the model's main runs, so any that stays shuts the face, and limits the growth by assumption. A lack of deposition by the precursor alone, or a window's upper end, is therefore no sign that it's stable. In the other limit, if its carbon can also become graphite with no barrier, which may be too easy, the precursor alone first goes on depositing at 150 °C in rev-vdW-DF2. Only bare C atoms and chains become graphite, so any other fragments can jam the face, and delay that by over 100 K. In rev-vdW-DF2 at 250 to 375 °C a dose converts or removes nearly all of the main solid in the one layer within reach, so with a deeper reach it might go on.", "rev-vdW-DF2": 673.0, "r²SCAN+rVV10": 623.0, "optB88-vdW": 648.0}, {"member": "Al(CH3CH(CH2)CH3)3", "note": "None up to 923 K in rev-vdW-DF2, r²SCAN+rVV10, optB88-vdW and RPBE. The precursor's carbon has no sink in the model's main runs, so any that stays shuts the face, and limits the growth by assumption. A lack of deposition by the precursor alone, or a window's upper end, is therefore no sign that it's stable. In the other limit, if its carbon can also become graphite with no barrier, which may be too easy, the precursor alone first goes on depositing at 150 °C in rev-vdW-DF2. Only bare C atoms and chains become graphite, so any other fragments can jam the face, and delay that by over 100 K."}, {"member": "Al(N(CH3)2)3 and then H2", "note": "None up to 923 K in optB88-vdW and RPBE. With shared crowding, none. The cycles already deposit from 823 K in optB88-vdW (solid C), and only the favouring of that solid keeps this from counting. How much of it would form wasn't calculated. The precursor's carbon has no sink in the model's main runs, so any that stays shuts the face, and limits the growth by assumption. A lack of deposition by the precursor alone, or a window's upper end, is therefore no sign that it's stable. In the other limit, if its carbon can also become graphite with no barrier, which may be too easy, the precursor alone first goes on depositing at 150 °C in rev-vdW-DF2. Only bare C atoms and chains become graphite, so any other fragments can jam the face, and delay that by over 100 K.", "rev-vdW-DF2": 823.0, "r²SCAN+rVV10": 848.0}, {"member": "AlCl3 and then H2", "note": "None up to 923 K in rev-vdW-DF2, r²SCAN+rVV10, optB88-vdW and RPBE. The precursor's carbon has no sink in the model's main runs, so any that stays shuts the face, and limits the growth by assumption. A lack of deposition by the precursor alone, or a window's upper end, is therefore no sign that it's stable. In the other limit, if its carbon can also become graphite with no barrier, which may be too easy, the precursor alone first goes on depositing at 150 °C in rev-vdW-DF2. Only bare C atoms and chains become graphite, so any other fragments can jam the face, and delay that by over 100 K."}, {"member": "AlH(CH3)2", "note": "None up to 923 K in rev-vdW-DF2, r²SCAN+rVV10, optB88-vdW and RPBE. The precursor's carbon has no sink in the model's main runs, so any that stays shuts the face, and limits the growth by assumption. A lack of deposition by the precursor alone, or a window's upper end, is therefore no sign that it's stable. In the other limit, if its carbon can also become graphite with no barrier, which may be too easy, the precursor alone first goes on depositing at 150 °C in rev-vdW-DF2. Only bare C atoms and chains become graphite, so any other fragments can jam the face, and delay that by over 100 K."}, {"member": "AlH3(N(CH3)3)", "note": "None up to 923 K in rev-vdW-DF2, r²SCAN+rVV10, optB88-vdW and RPBE. The precursor's carbon has no sink in the model's main runs, so any that stays shuts the face, and limits the growth by assumption. A lack of deposition by the precursor alone, or a window's upper end, is therefore no sign that it's stable. In the other limit, if its carbon can also become graphite with no barrier, which may be too easy, the precursor alone first goes on depositing at 150 °C in rev-vdW-DF2. Only bare C atoms and chains become graphite, so any other fragments can jam the face, and delay that by over 100 K. In rev-vdW-DF2 at 250 to 400 °C a dose converts or removes nearly all of the main solid in the one layer within reach, so with a deeper reach it might go on."}], "agreement": {"margin": 25.0, "all methods": {"on_each_member's_sign": {"agree": 3, "disagree": 0}, "on_each_pair's_order": {"agree": 2, "disagree": 0, "too_close_to_tell": 1}}, "r²SCAN+rVV10 against rev-vdW-DF2": {"on_each_member's_sign": {"agree": 3, "disagree": 0}, "on_each_pair's_order": {"agree": 2, "disagree": 0, "too_close_to_tell": 1}, "mean_difference": -16.7, "mean_absolute_difference_as_percent_of_the_mean_size": 4.7, "mean_absolute_difference_in_changes_between_members_as_percent_of_their_mean_size": 42.9}, "optB88-vdW against rev-vdW-DF2": {"on_each_member's_sign": {"agree": 2, "disagree": 0}, "on_each_pair's_order": {"agree": 0, "disagree": 0, "too_close_to_tell": 1}, "mean_difference": -25.0, "mean_absolute_difference_as_percent_of_the_mean_size": 3.8, "mean_absolute_difference_in_changes_between_members_as_percent_of_their_mean_size": null}}}, {"quantity": "the width of the film's window of self-limited growth up to 400 °C, in K (25 for each temperature in it)", "methods_and_checks": ["Our own mean-field simulations of thermal ALD on one face of the film, every 25 °C from 50 to 650 °C, with rate constants from plane-wave DFT: rev-vdW-DF2's structures and vibrations, and each functional's single points. Doses are 10 Pa of the precursor for 2 s and 100 Pa of each co-reactant for 10 s. optB88-vdW is close kin to rev-vdW-DF2, and RPBE has no dispersion, which can give a molecule a false barrier to landing. The model has only the film's own surface and buries free carbon only where a quantity says so, so it can miss the decomposition that ends a real window. It assumes that by-products never return, so that an uphill cycle can run, that a dose of Si or B limits itself, and that just one layer of a compound film can react in a cycle, and mixes freely. It also assumes that H and a co-reactant's own species don't crowd the precursor's, though in DFT's layers they do. Many windows rest on that, so a note gives rev-vdW-DF2's value with shared crowding where it differs. Each cycle has its own list of steps, whose choice can change a carbon-bearing precursor's growth hundreds of times, and decide whether there is any. A full layer can jam, since a step's products need their whole size in it, which can give a false lack of growth. Growth can be very sensitive to those sizes: making one residue 7% smaller cut one cycle's a hundredfold, and giving fragments that differ only in H their own sizes, in place of one, moved some onsets by over 200 K, in several functionals alike. Growth counts as the film's where it's near its composition, the precursor doesn't go on depositing with its residues, and no one foreign solid stays favoured, with over one atom a nm² of its foreign elements on the face, through all the doses (in unlimited growth, the precursor's) of the last cycle, or of most of the last ones where they swing. One usually is after some dose, so a real film may be impure. Growth doesn't count as self-limited where a longer dose of the precursor, or of a co-reactant with Al or Zn, was found to raise the deposit steeply, to several layers. All four functionals put every checked deposition from a halide, a carbonyl or RuO4 too far uphill, by about half of its enthalpy's mean size, so a lack of growth, or etching, may be false even where they agree. This model missed our pass mark against published processes (70% of each outcome right, and temperatures within 50 K, better than guessing their median and 75% in order). So did an earlier version, whose cases guided its changes. It ran at its own doses, on flat faces, and is fitted to no case, but wasn't built blind to any. Growth counted, self-limited or not, at any temperature that the paper tried, unless one foreign solid stayed favoured. The figures are rev-vdW-DF2's. Its new cases are too few for a pass. Of 6 processes that grew the metal, it grew it in 3, but all of those are just old cases with one more dose. In 6 that grew an oxide or a nitride, it grew no metal, but nothing else either. For 7 precursors, its temperatures of decomposition were a mean 219 K from the published ones (42% of the absolute temperature; +162 K with its sign), or 120 K (23%; +40 K) if their carbon can become graphite, against 85 K for guessing their median. Many of the published ones are only upper bounds, and one is disputed. On the old cases, which are no test of the changes, it grew the metal in 19 of the 24 that did (RPBE in 4, and rev-vdW-DF2 in 2 if every adsorbate crowds every other), and wrongly in 3 of the 11 that didn't. It was off by 78 K (16%; +58 K) in 18 lowest reported temperatures of growth, against 47 K for guessing, and by 267 K (50%; +255 K) in 8 of decomposition, or 126 K (24%; +37 K) with graphite, against 86 K. Temperatures outside 50 to 650 °C count as those ends, and without graphite 9 of the 15 precursors didn't decompose below 650 °C. Most of the processes that grew the metal burn the ligands of Ru, Rh or Ir, and none confirms the model's growth from a chloride, or of a silicide or an aluminide. The model also missed our pass mark on published processes for Co, Cu, Ni, Pt, W and four nitrides, with no silicide or aluminide among them. They were listed beforehand, but the model was then changed after runs on closely related cycles, and a few weren't calculated. In rev-vdW-DF2 it grew the metal in 13 of 15 that did (7 if every adsorbate crowds every other, and 4 in RPBE), though two of those were only a Cu precursor's own decomposition. The count stayed at 13 until more of nitrogen's steps were added, which made it 14, but that came after these results had been seen, so the gain is no test. It grew the metal in just 2 of 12 more that had been set aside as poorer tests. It grew a conducting nitride in 2 of 10 that did, and only from 450 °C. Of 28 that gave an oxide, another nitride or nothing, it wrongly grew the conductor in 11 (4 with that crowding), and nothing in 14. With O₂ or O₃ as the only co-reactant, all 12 processes of Co, Cu, Ni and W really gave oxides, but it gave the metal in 7. It was off by a mean 122 K (23% of the absolute temperature; +89 K with its sign) in 11 lowest reported temperatures of growth, most of all on the nitrides, against 79 K for guessing their median. In 11 temperatures of decomposition, many only bounds and none on Cu or Ni, it was off by 264 K (51%; +264 K), or 135 K (26%; +84 K) with graphite, against 66 K. Those figures count as 650 °C the 2 that didn't grow below that, and the 7 that didn't decompose (1 with graphite)."], "members": [{"member": "Al(C2H5)3", "note": "The precursor's carbon has no sink in the model's main runs, so any that stays shuts the face, and limits the growth by assumption. A lack of deposition by the precursor alone, or a window's upper end, is therefore no sign that it's stable. In the other limit, if its carbon can also become graphite with no barrier, which may be too easy, the precursor alone first goes on depositing at 150 °C in rev-vdW-DF2. Only bare C atoms and chains become graphite, so any other fragments can jam the face, and delay that by over 100 K.", "rev-vdW-DF2": 0.0, "r²SCAN+rVV10": 0.0, "optB88-vdW": 0.0, "RPBE": 0.0}, {"member": "Al(CH3)2Cl and then H2", "note": "With shared crowding, 0 K. The precursor's own deposition leaves 0 K of rev-vdW-DF2's window if its carbon can also become graphite with no barrier. At 400 °C rev-vdW-DF2 favours solid C after Ru(tmm)(CO)3, by 1.08 eV an atom; and C after Al(CH3)2Cl, by 2.28 eV an atom. The model keeps such atoms on top, for another dose to remove, so a real film may be less pure, or that solid. The precursor's carbon has no sink in the model's main runs, so any that stays shuts the face, and limits the growth by assumption. A lack of deposition by the precursor alone, or a window's upper end, is therefore no sign that it's stable. In the other limit, if its carbon can also become graphite with no barrier, which may be too easy, the precursor alone first goes on depositing at 150 °C in rev-vdW-DF2. Only bare C atoms and chains become graphite, so any other fragments can jam the face, and delay that by over 100 K. In rev-vdW-DF2 at 250 and 300 to 350 °C a dose converts or removes nearly all of the main solid in the one layer within reach, so with a deeper reach it might go on.", "rev-vdW-DF2": 50.0, "r²SCAN+rVV10": 75.0, "optB88-vdW": 75.0, "RPBE": 0.0}, {"member": "Al(CH3)3", "note": "The precursor's carbon has no sink in the model's main runs, so any that stays shuts the face, and limits the growth by assumption. A lack of deposition by the precursor alone, or a window's upper end, is therefore no sign that it's stable. In the other limit, if its carbon can also become graphite with no barrier, which may be too easy, the precursor alone first goes on depositing at 150 °C in rev-vdW-DF2. Only bare C atoms and chains become graphite, so any other fragments can jam the face, and delay that by over 100 K.", "rev-vdW-DF2": 0.0, "r²SCAN+rVV10": 0.0, "optB88-vdW": 0.0, "RPBE": 0.0}, {"member": "Al(CH3)3 and then H2", "note": "With shared crowding, 0 K. The precursor's own deposition leaves 0 K of rev-vdW-DF2's window if its carbon can also become graphite with no barrier. At 400 °C rev-vdW-DF2 favours solid C after Ru(tmm)(CO)3, by 1.08 eV an atom; and C after Al(CH3)3, by 2.20 eV an atom. The model keeps such atoms on top, for another dose to remove, so a real film may be less pure, or that solid. The precursor's carbon has no sink in the model's main runs, so any that stays shuts the face, and limits the growth by assumption. A lack of deposition by the precursor alone, or a window's upper end, is therefore no sign that it's stable. In the other limit, if its carbon can also become graphite with no barrier, which may be too easy, the precursor alone first goes on depositing at 150 °C in rev-vdW-DF2. Only bare C atoms and chains become graphite, so any other fragments can jam the face, and delay that by over 100 K. In rev-vdW-DF2 at 250 to 375 °C a dose converts or removes nearly all of the main solid in the one layer within reach, so with a deeper reach it might go on.", "rev-vdW-DF2": 25.0, "r²SCAN+rVV10": 50.0, "optB88-vdW": 50.0, "RPBE": 0.0}, {"member": "Al(CH3CH(CH2)CH3)3", "note": "The precursor's carbon has no sink in the model's main runs, so any that stays shuts the face, and limits the growth by assumption. A lack of deposition by the precursor alone, or a window's upper end, is therefore no sign that it's stable. In the other limit, if its carbon can also become graphite with no barrier, which may be too easy, the precursor alone first goes on depositing at 150 °C in rev-vdW-DF2. Only bare C atoms and chains become graphite, so any other fragments can jam the face, and delay that by over 100 K.", "rev-vdW-DF2": 0.0, "r²SCAN+rVV10": 0.0, "optB88-vdW": 0.0, "RPBE": 0.0}, {"member": "Al(N(CH3)2)3 and then H2", "note": "The precursor's carbon has no sink in the model's main runs, so any that stays shuts the face, and limits the growth by assumption. A lack of deposition by the precursor alone, or a window's upper end, is therefore no sign that it's stable. In the other limit, if its carbon can also become graphite with no barrier, which may be too easy, the precursor alone first goes on depositing at 150 °C in rev-vdW-DF2. Only bare C atoms and chains become graphite, so any other fragments can jam the face, and delay that by over 100 K.", "rev-vdW-DF2": 0.0, "r²SCAN+rVV10": 0.0, "optB88-vdW": 0.0, "RPBE": 0.0}, {"member": "AlCl3 and then H2", "note": "The precursor's carbon has no sink in the model's main runs, so any that stays shuts the face, and limits the growth by assumption. A lack of deposition by the precursor alone, or a window's upper end, is therefore no sign that it's stable. In the other limit, if its carbon can also become graphite with no barrier, which may be too easy, the precursor alone first goes on depositing at 150 °C in rev-vdW-DF2. Only bare C atoms and chains become graphite, so any other fragments can jam the face, and delay that by over 100 K.", "rev-vdW-DF2": 0.0, "r²SCAN+rVV10": 0.0, "optB88-vdW": 0.0, "RPBE": 0.0}, {"member": "AlH(CH3)2", "note": "The precursor's carbon has no sink in the model's main runs, so any that stays shuts the face, and limits the growth by assumption. A lack of deposition by the precursor alone, or a window's upper end, is therefore no sign that it's stable. In the other limit, if its carbon can also become graphite with no barrier, which may be too easy, the precursor alone first goes on depositing at 150 °C in rev-vdW-DF2. Only bare C atoms and chains become graphite, so any other fragments can jam the face, and delay that by over 100 K.", "rev-vdW-DF2": 0.0, "r²SCAN+rVV10": 0.0, "optB88-vdW": 0.0, "RPBE": 0.0}, {"member": "AlH3(N(CH3)3)", "note": "The precursor's carbon has no sink in the model's main runs, so any that stays shuts the face, and limits the growth by assumption. A lack of deposition by the precursor alone, or a window's upper end, is therefore no sign that it's stable. In the other limit, if its carbon can also become graphite with no barrier, which may be too easy, the precursor alone first goes on depositing at 150 °C in rev-vdW-DF2. Only bare C atoms and chains become graphite, so any other fragments can jam the face, and delay that by over 100 K. In rev-vdW-DF2 at 250 to 400 °C a dose converts or removes nearly all of the main solid in the one layer within reach, so with a deeper reach it might go on.", "rev-vdW-DF2": 0.0, "r²SCAN+rVV10": 0.0, "optB88-vdW": 0.0, "RPBE": 0.0}], "agreement": {"margin": 25.0, "all methods but RPBE": {"on_each_member's_sign": {"agree": 1, "disagree": 0, "too_close_to_tell": 8}, "on_each_pair's_order": {"agree": 7, "disagree": 0, "too_close_to_tell": 29}}, "all methods": {"on_each_member's_sign": {"agree": 0, "disagree": 0, "too_close_to_tell": 9}, "on_each_pair's_order": {"agree": 0, "disagree": 0, "too_close_to_tell": 36}}, "r²SCAN+rVV10 against rev-vdW-DF2": {"on_each_member's_sign": {"agree": 1, "disagree": 0, "too_close_to_tell": 8}, "on_each_pair's_order": {"agree": 7, "disagree": 0, "too_close_to_tell": 29}, "mean_difference": 5.56, "mean_absolute_difference_as_percent_of_the_mean_size": null, "mean_absolute_difference_in_changes_between_members_as_percent_of_their_mean_size": null}, "optB88-vdW against rev-vdW-DF2": {"on_each_member's_sign": {"agree": 1, "disagree": 0, "too_close_to_tell": 8}, "on_each_pair's_order": {"agree": 7, "disagree": 0, "too_close_to_tell": 29}, "mean_difference": 5.56, "mean_absolute_difference_as_percent_of_the_mean_size": null, "mean_absolute_difference_in_changes_between_members_as_percent_of_their_mean_size": null}, "RPBE against rev-vdW-DF2": {"on_each_member's_sign": {"agree": 0, "disagree": 0, "too_close_to_tell": 9}, "on_each_pair's_order": {"agree": 0, "disagree": 0, "too_close_to_tell": 36}, "mean_difference": -8.33, "mean_absolute_difference_as_percent_of_the_mean_size": null, "mean_absolute_difference_in_changes_between_members_as_percent_of_their_mean_size": null}}}]}